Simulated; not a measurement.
{"formula": "FrGeF5", "space_group": "Imma", "property": "orbital make-up of the electronic states", "method": {"name": "r²SCAN, with Löwdin's projections of the states", "program": "our DFT code", "known_error": "In our tests on 61 crystals, our DFT code and VASP agreed within 0.05 eV on a centre and 1 point on a share nine times in ten, but another choice of orbitals often changes a share by 10 to 60% of itself, and typically moves a centre by 0.1 eV, or by 0.3 for an early metal's d and 0.7 for a metal's p."}, "notes": ["Our DFT code projects the states on free atoms' orbitals, made orthogonal by Löwdin's method, and our own script averages over energy, so counts and shares are approximate.", "A shell's centre is the mean energy of the middle 80% of its filled states, over all its element's atoms, and its marks are the means around their 10% and 90% points. Its count includes its share of the bonds, so a formally empty shell has one too.", "What a shell has below the lowest energy that is counted, as in the 2s bands of N, O and F, is left out, so its count can be short.", "Energies are from the valence-band top, and states are counted down to −12 eV, or −17 for Ge 4s. A shell may have gaps between its marks, so its centre is a mean and needn't be a level. Weight in a distant band can pull a mark far out, and the centre too.", "The shares of the highest filled and the lowest empty state are means over any states that are degenerate with them. Those within 0.3 eV can differ, since a flatter band nearby can outweigh that state.", "The values leave out spin–orbit coupling.", "The remaining notes are on the crystal's structure and ground state.", "Nearly all the compounds of Fr from which the hull is built are copies of like elements' compounds, so a missing competing phase is likelier than usual.", "The gap of a halide in r²SCAN is typically 25 to 35% too narrow, by our tests."], "caution": "Some of these results are doubtful; see the notes after them.", "values": {"filled_shells": {"Ge 4s": {"electrons_per_atom": 0.5, "centre_eV": -6.74, "lower_mark_eV": -7.4, "upper_mark_eV": -4.7}, "Ge 4p": {"electrons_per_atom": 0.7, "centre_eV": -3.7, "lower_mark_eV": -5.6, "upper_mark_eV": -2.1}, "F 2p": {"electrons_per_atom": 5.6, "centre_eV": -1.68, "lower_mark_eV": -4.3, "upper_mark_eV": -0.4}}, "shares_within_0.3_eV_of_the_valence_band_top_percent": {"F 2p": 99, "the rest": 1}, "shares_within_0.3_eV_of_the_conduction_band_bottom_percent": {"Ge 4s": 35, "F 2p": 19, "the rest": 45}, "shares_of_the_highest_filled_state_percent": {"F 2p": 100}, "shares_of_the_lowest_empty_state_percent": {"Ge 4s": 32, "F 2p": 17, "the rest": 51}}, "structure": {"cell": {"a": 7.637, "b": 8.424, "c": 8.326}, "sites": [["Fr", "4e", 0, 0.25, 0.722], ["Ge", "4c", 0.25, 0.25, 0.25], ["F", "4e", 0, 0.25, 0.2927], ["F", "8g", 0.25, 0.0406, 0.25], ["F", "8i", 0.2126, 0.25, 0.0412]], "relaxed_in": "r²SCAN", "starting_structure": "a guess, made by putting other elements into another crystal's structure, with its cell estimated from like compounds, by learned potentials and a fit to DFT's volumes"}, "ground_state": {"method": "r²SCAN", "program": "our DFT code", "energy_above_hull_meV_per_atom": 0, "magnetic_order": "none"}, "notes_on_the_results": {"notes": ["The rest of the states lies in shells that aren't named, such as most elements' outer s, or in no orbital, as between the atoms. At the conduction-band bottom it is so large that the named shells are a poor description. Most metals' empty p shells aren't projected on, so their neighbours' counts and shares take in part of that weight."]}, "run_times": {"this_property": ["Our DFT code, r²SCAN single point with density of states (14 atoms, 5×5×5 k-mesh, 10×10×10 k-mesh for the density of states): 44 s on 16 vCPUs (Intel Xeon)."]}}